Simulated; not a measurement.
{"formula": "Pd9Si2Sb", "space_group": "P4/mmm", "property": "Bader charges", "method": {"name": "r²SCAN, with Bader's analysis of the density", "program": "our DFT code", "known_error": "In our tests on over 100 crystals, our DFT code's and VASP's mean charges of an element differed by 0.01 e in the median, and by about 0.3 e at most, in perchlorates, where our DFT code's match a calculation with all the electrons."}, "notes": ["Sites are numbered by element in the order of the structure's list, and are given only where an element's atoms differ by 0.05 e or more.", "A Bader charge is not an oxidation state: in a salt it's usually smaller, and in an alloy it also counts how the atoms share the space.", "Our own script averages the atoms' charges, and gives any maximum of the density on a bond between two like atoms of a non-metal or metalloid to those atoms.", "Electrons between the atoms, as in an electride, count as an atom's unless the density has a maximum there.", "The values leave out spin–orbit coupling."], "values": {"mean_charges_e": {"Pd": -0.2, "Si": 0.59, "Sb": 0.66}, "charges_of_unlike_sites_e": {"Pd1": -0.25, "Pd2": -0.22, "Pd3": -0.17, "Pd4": -0.2}, "mean_basin_volumes_Å3": {"Pd": 15.2, "Si": 12.6, "Sb": 16.8}}, "structure": {"cell": {"a": 3.912, "c": 11.652}, "sites": [["Pd", "1a", 0, 0, 0], ["Pd", "2e", 0, 0.5, 0.5], ["Pd", "2g", 0, 0, 0.3384], ["Pd", "4i", 0, 0.5, 0.1785], ["Si", "2h", 0.5, 0.5, 0.3404], ["Sb", "1c", 0.5, 0.5, 0]], "relaxed_in": "r²SCAN", "starting_structure": "a guess, made by putting other elements into a known structure and scaling its cell"}, "ground_state": {"method": "r²SCAN", "program": "our DFT code", "energy_above_hull_meV_per_atom": 176, "magnetic_order": "none"}, "run_times": {"this_property": ["Our DFT code, r²SCAN single point with Bader charges (12 atoms, 486 k-points): 24 s on 4 vCPUs (AMD EPYC)."]}}